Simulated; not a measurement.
{"material": "P4₁2₁2 TeO₂(110) on C2/c LuNbO₄(010)", "family": "junctions of semiconductors and insulators", "design": {"substrate": "LuNbO4", "film": "TeO2", "fit": 1}, "method": "One abrupt interface between two stoichiometric slabs in vacuum, at 0 K, with the film strained to the substrate. Each crystal was relaxed beforehand in r²SCAN+rVV10 in VASP. The learned potential PET-MAD ranked its faces and endings, and with D3 chose the arrangement, and but for a ferromagnet set the film's thinning and inner displacements and each slab's far face, which DFT holds as they are. r²SCAN+rVV10 in our DFT code (PAW, 480 eV, dipole correction) relaxed up to 6 Å on each side of the interface, and the same atoms of each slab alone, for up to three pairs of endings. The values are those of the pair with the highest work of separation less what its two cuts cost in the potential. Band edges are those of the unstrained bulk crystals in HSE06, plus any spin–orbit shift from r²SCAN in VASP, lined up by the atoms' potentials in each slab's middle, and followed to the interface along any field there.", "check_against_measurements": {"summary": "The valence offsets were compared with published measurements on 103 pairs, whatever face was measured, and the conduction offsets on 40, many of them derived from measured gaps. They were 0.91 and 0.93 eV off (root mean square). Half of the valence offsets were within 0.38 eV, but 19 missed by over 1 eV, and the worst by 3.9 eV. Sorted afterwards, those with a face that is said to be made neutral by a partly filled plane, or with a warning of a field, did no better than predicting no change, and those with a gap of over 6 eV were about 1.2 eV off. The work and the dipole are unchecked. About a fifth of the library was added after this comparison: most of its magnets, ordered alloys and semimetals, every crystal of over 24 atoms, and those with Pr, Nd or a noble gas.", "properties": {"valence offset": {"bar": "missed, with a mean error in a change of 0.92 eV, against a bar of 0.35 and 1.76 for predicting no change", "least_change_taken_as_resolved": "0.95 eV"}, "conduction offset": {"bar": "missed, with a mean error in a change of 0.70 eV, against a bar of 0.35 and 1.42 for predicting no change", "least_change_taken_as_resolved": "0.95 eV"}}}, "warnings": ["The 4f electrons of Lu are held in the core, as for a trivalent atom.", "Nothing tests whether the two crystals would react, or whether this interface could be grown. Other faces, endings or oxygen contents can give very different values."], "caution": "Some of these results are doubtful; see the notes after them.", "substrate": {"formula": "LuNbO4", "space_group": "C2/c", "lattice_lengths_A": [6.954, 10.71, 5.019], "face": "(010)", "cells_in_the_ending": 1, "outer_planes_before_relaxing": "O₂, LuNb at 1.0 Å, O₂ at 1.9 Å, O₂ at 2.6 Å", "hse06_gap_eV": 5.2, "spin_orbit_coupling_included": true, "bare_ionisation_energy_eV": 8.66, "bare_electron_affinity_eV": 3.46}, "film": {"formula": "TeO2", "space_group": "P4_12_12", "lattice_lengths_A": [4.776, 4.776, 7.6], "face": "(110)", "cells_in_the_ending": 1, "outer_planes_before_relaxing": "Te₂, O₂ at 0.4 Å, O₂ at 1.3 Å, O₂ at 2.0 Å", "hse06_gap_eV": 4.13, "spin_orbit_coupling_included": true, "bare_ionisation_energy_eV": 6.02, "bare_electron_affinity_eV": 1.89}, "fit": "1 cell of TeO₂(110) on 2 of LuNbO₄(010), with [1-10] along [100], in 51.7 Å² and 168 atoms; the film is strained by +3.3% and −2.5% in the plane and +0.7% along its normal", "values": {"valence_offset_eV": 1.2, "conduction_offset_eV": 0.12, "work_of_separation_J_per_m2": 0.74, "shortest_distance_across_A": 2.03, "interface_dipole_eV": -1.45, "alignment": "between types I and II, as the two conduction edges are nearly level"}, "standard_errors": {}, "definitions": {"valence_offset_eV": "The film's valence edge less the substrate's.", "conduction_offset_eV": "The film's conduction edge less the substrate's.", "work_of_separation_J_per_m2": "The energy to part the interface into two relaxed slabs, with the film still strained.", "shortest_distance_across_A": "The shortest distance between an atom of the substrate and one of the film.", "interface_dipole_eV": "How far joining raises the film's levels against the substrate's, from where a common vacuum level puts them."}, "search": ["the learned potential PET-MAD, with D3's dispersion, relaxed 32 placings of 2 pairs of endings, and has a work of separation of 0.63 J/m² for this one", "LuNbO₄ ends, before relaxing and in one cell of its face, in O₂, LuNb at 1.0 Å, O₂ at 1.9 Å, O₂ at 2.6 Å", "TeO₂ ends, before relaxing and in one cell of its face, in Te₂, O₂ at 0.4 Å, O₂ at 1.3 Å, O₂ at 2.0 Å"], "other_endings": ["in the same DFT with TeO₂ ending in O, Te₂ at 0.5 Å, O at 0.8 Å, O₂ at 1.7 Å, which ranks 0.22 J/m² behind: valence offset +1.44 eV, conduction offset +0.37 eV, dipole −0.79 eV and work of separation 0.60 J/m²"], "bonding": "shortest distance across 2.03 Å (Te–O, the film's atom first); contacts within 1.17 times their covalent radii and 0.7 Å of both atoms' shortest: Te–O 3.9 per nm² at 2.03–2.31 Å, O–Lu 3.9 per nm² at 2.21 Å, O–Nb 1.9 per nm² at 2.44 Å", "structure": {"cell_A": [[-4.673, 5.151, 0.0], [-5.365, -5.151, 0.0], [0.0, 0.0, 56.0]], "symbols": "O O Lu Nb O O O O Nb Lu O O O O Lu Nb O O O O Nb Lu O O O O Lu Nb O O O O Nb Lu O O O O Lu Nb O O O O Nb Lu O O O O Lu Nb O O O O Nb Lu O O O O Lu Nb O O O O Nb Lu O O O O Lu Nb O O O O Nb Lu O O O O Lu Nb O O O O Nb Lu O O Te Te O O O O O O O O Te Te Te Te O O O O O O O O Te Te Te Te O O O O O O O O Te Te Te Te O O O O O O O O Te Te Te Te O O O O O O O O Te Te Te Te O O O O O O O O Te Te", "substrate_atoms": 96, "positions_from_the_learned_potential_A": [[-4.89, 4.06, 6.54], [-2.29, 1.11, 6.54], [-3.59, 2.58, 7.54], [-1.26, 0.01, 7.57], [-7.49, -1.24, 8.41], [-5.4, -3.9, 8.42], [-2.59, 1.31, 9.21], [-4.59, 3.85, 9.22], [-3.76, 0.0, 9.99], [-6.45, -2.57, 10.23], [-5.32, -4.29, 11.11], [-7.57, -0.86, 11.11], [-2.38, 1.71, 11.95], [-5.15, -1.71, 11.95], [-1.25, 0.0, 12.86], [-3.59, 2.58, 13.06], [-4.74, 1.28, 13.89], [-7.81, -1.28, 13.89], [-5.3, -1.28, 14.57], [-2.23, 1.28, 14.57], [-6.45, -2.58, 15.41], [-3.76, -0.0, 15.61], [-7.66, -1.71, 16.52], [-4.89, 1.71, 16.52], [-4.72, 4.28, 17.3], [-2.47, 0.87, 17.3], [-3.59, 2.58, 18.21], [-1.25, -0.0, 18.41], [-7.42, -1.29, 19.25], [-5.47, -3.86, 19.25], [-2.62, 1.29, 19.93], [-4.57, 3.86, 19.93], [-3.76, -0.0, 20.77], [-6.45, -2.58, 20.96], [-5.32, -4.28, 21.87], [-7.57, -0.87, 21.87], [-2.39, 1.7, 22.69], [-5.14, -1.71, 22.69], [-6.27, 0.01, 23.59], [-3.6, 2.56, 23.81], [-4.75, 1.28, 24.65], [-7.78, -1.3, 24.63], [-5.23, -1.25, 25.31], [-2.26, 1.33, 25.33], [-6.52, -2.42, 26.12], [-3.64, -0.04, 26.3], [-7.45, -1.38, 27.27], [-5.02, 1.45, 27.39], [-5.23, -1.09, 6.54], [-7.31, 1.11, 6.54], [-3.94, -2.57, 7.54], [-6.28, 0.01, 7.57], [-2.48, -1.24, 8.41], [-5.05, 1.25, 8.42], [-7.61, 1.31, 9.21], [-4.93, -1.31, 9.22], [-8.78, 0.0, 9.99], [-6.1, 2.58, 10.23], [-4.97, 0.86, 11.11], [-2.56, -0.86, 11.11], [-7.4, 1.71, 11.95], [-4.8, 3.44, 11.95], [-6.27, 0.0, 12.86], [-3.94, -2.58, 13.06], [-5.08, -3.87, 13.89], [-2.79, -1.28, 13.89], [-4.95, 3.87, 14.57], [-7.25, 1.28, 14.57], [-6.1, 2.58, 15.41], [-8.78, 0.0, 15.61], [-2.64, -1.71, 16.52], [-5.24, -3.44, 16.52], [-5.06, -0.87, 17.3], [-7.48, 0.87, 17.3], [-3.94, -2.58, 18.21], [-6.27, 0.0, 18.41], [-2.4, -1.29, 19.25], [-5.13, 1.29, 19.25], [-7.64, 1.29, 19.93], [-4.91, -1.29, 19.93], [-8.78, -0.0, 20.77], [-6.1, 2.58, 20.96], [-4.98, 0.87, 21.87], [-2.55, -0.87, 21.87], [-7.4, 1.71, 22.71], [-4.8, 3.43, 22.71], [-1.25, 0.0, 23.58], [-3.94, -2.58, 23.81], [-5.08, -3.88, 24.59], [-2.72, -1.33, 24.64], [-4.91, 3.8, 25.39], [-7.29, 1.24, 25.42], [-6.12, 2.52, 26.21], [-8.91, 0.0, 26.38], [-2.6, -1.75, 27.24], [-5.26, -3.31, 27.18], [-7.26, 2.26, 49.11], [-6.05, -1.28, 49.1], [-7.45, 0.41, 48.86], [-4.41, -2.6, 49.46], [-4.95, -0.32, 47.95], [-6.95, -2.49, 48.03], [-4.53, 4.22, 47.2], [-2.55, -2.3, 47.3], [-4.84, 1.73, 46.17], [-2.26, 0.32, 46.43], [-5.81, 3.65, 46.04], [-4.98, -0.12, 45.83], [-2.12, 2.15, 45.98], [-8.64, 0.92, 45.77], [-5.63, -2.95, 45.53], [-6.86, -0.32, 45.7], [-7.81, 2.07, 44.51], [-9.45, -0.32, 44.55], [-2.37, 1.57, 43.91], [-5.04, 0.33, 43.76], [-2.63, -0.92, 42.9], [-4.65, 2.86, 42.89], [-3.64, 0.97, 42.64], [-7.42, 2.39, 42.47], [-4.52, 4.69, 42.47], [-6.32, -1.61, 42.33], [-8.02, -0.34, 42.14], [-4.61, -2.87, 42.15], [-5.51, -0.4, 41.13], [-7.13, -2.82, 41.13], [-4.62, 4.13, 40.42], [-2.66, -2.18, 40.42], [-4.96, 1.65, 39.5], [-2.31, 0.28, 39.49], [-5.98, 3.54, 39.24], [-5.08, -0.18, 39.07], [-2.19, 2.12, 39.07], [-8.66, 0.96, 38.93], [-5.69, -2.92, 38.74], [-6.95, -0.29, 38.75], [-3.17, -2.98, 37.73], [-9.46, -0.24, 37.73], [-2.29, 1.56, 37.02], [-5.0, 0.39, 37.02], [-2.63, -0.92, 36.1], [-4.65, 2.86, 36.09], [-3.64, 0.97, 35.84], [-7.42, 2.39, 35.67], [-4.52, 4.69, 35.67], [-6.32, -1.61, 35.53], [-8.02, -0.34, 35.34], [-4.61, -2.87, 35.35], [-5.6, -0.47, 34.19], [-7.18, -2.92, 34.47], [-4.7, 4.03, 33.62], [-2.63, -2.36, 33.63], [-5.04, 1.63, 32.3], [-2.38, 0.2, 32.99], [-6.09, 3.56, 32.4], [-5.22, -0.25, 32.01], [-2.24, 2.03, 32.44], [-8.65, 1.05, 32.08], [-5.76, -2.87, 32.08], [-7.07, -0.35, 31.68], [-3.22, -2.81, 31.01], [-9.63, 0.04, 30.72], [-2.37, 1.2, 30.53], [-4.86, 0.12, 29.87], [-2.58, 0.93, 28.11], [-4.8, 4.63, 28.21], [-3.97, 1.65, 29.26], [-5.91, -4.15, 29.19]], "relaxed_positions_A": [[-4.89, 4.06, 6.54], [-2.29, 1.11, 6.54], [-3.59, 2.58, 7.54], [-1.26, 0.01, 7.57], [-7.49, -1.24, 8.41], [-5.4, -3.9, 8.42], [-2.59, 1.31, 9.21], [-4.59, 3.85, 9.22], [-3.76, 0.0, 9.99], [-6.45, -2.57, 10.23], [-5.32, -4.29, 11.11], [-7.57, -0.86, 11.11], [-2.38, 1.71, 11.95], [-5.15, -1.71, 11.95], [-1.25, 0.0, 12.86], [-3.59, 2.58, 13.06], [-4.74, 1.28, 13.89], [-7.81, -1.28, 13.89], [-5.3, -1.28, 14.57], [-2.23, 1.28, 14.57], [-6.45, -2.58, 15.41], [-3.76, 0.0, 15.61], [-7.66, -1.71, 16.52], [-4.89, 1.71, 16.52], [-4.72, 4.28, 17.3], [-2.47, 0.87, 17.3], [-3.59, 2.58, 18.21], [-1.25, 0.0, 18.41], [-7.42, -1.29, 19.25], [-5.47, -3.86, 19.25], [-2.62, 1.29, 19.93], [-4.57, 3.86, 19.93], [-3.76, 0.0, 20.77], [-6.45, -2.58, 20.96], [-5.32, -4.28, 21.87], [-7.57, -0.87, 21.87], [-2.4, 1.69, 22.59], [-5.16, -1.7, 22.66], [-6.28, -0.01, 23.6], [-3.58, 2.54, 23.74], [-4.75, 1.28, 24.63], [-7.83, -1.31, 24.58], [-5.27, -1.3, 25.27], [-2.24, 1.3, 25.14], [-6.55, -2.51, 26.16], [-3.66, 0.0, 26.16], [-7.37, -1.29, 27.2], [-5.01, 1.6, 27.43], [-5.23, -1.09, 6.54], [-7.31, 1.11, 6.54], [-3.94, -2.57, 7.54], [-6.28, 0.01, 7.57], [-2.48, -1.24, 8.41], [-5.05, 1.25, 8.42], [-7.61, 1.31, 9.21], [-4.93, -1.31, 9.22], [-8.78, 0.0, 9.99], [-6.1, 2.58, 10.23], [-4.97, 0.86, 11.11], [-2.56, -0.86, 11.11], [-7.4, 1.71, 11.95], [-4.8, 3.44, 11.95], [-6.27, 0.0, 12.86], [-3.94, -2.58, 13.06], [-5.08, -3.87, 13.89], [-2.79, -1.28, 13.89], [-4.95, 3.87, 14.57], [-7.25, 1.28, 14.57], [-6.1, 2.58, 15.41], [-8.78, 0.0, 15.61], [-2.64, -1.71, 16.52], [-5.24, -3.44, 16.52], [-5.06, -0.87, 17.3], [-7.48, 0.87, 17.3], [-3.94, -2.58, 18.21], [-6.27, 0.0, 18.41], [-2.4, -1.29, 19.25], [-5.13, 1.29, 19.25], [-7.64, 1.29, 19.93], [-4.91, -1.29, 19.93], [-8.78, 0.0, 20.77], [-6.1, 2.58, 20.96], [-4.98, 0.87, 21.87], [-2.55, -0.87, 21.87], [-7.39, 1.71, 22.71], [-4.82, 3.43, 22.68], [-1.25, -0.0, 23.54], [-3.98, -2.59, 23.77], [-5.05, -3.94, 24.53], [-2.73, -1.34, 24.61], [-4.95, 3.85, 25.39], [-7.26, 1.25, 25.42], [-6.17, 2.6, 26.19], [-8.87, -0.0, 26.28], [-2.61, -1.63, 27.23], [-5.17, -3.3, 27.11], [-6.35, 2.33, 48.88], [-5.15, -1.21, 48.86], [-6.54, 0.48, 48.62], [-3.5, -2.53, 49.22], [-4.05, -0.25, 47.71], [-6.05, -2.42, 47.79], [-3.63, 4.28, 46.96], [-1.65, -2.23, 47.06], [-3.94, 1.8, 45.93], [-1.35, 0.39, 46.2], [-4.91, 3.71, 45.8], [-4.07, -0.05, 45.6], [-1.21, 2.21, 45.74], [-7.74, 0.98, 45.53], [-4.73, -2.88, 45.29], [-5.96, -0.26, 45.46], [-6.9, 2.14, 44.27], [-8.54, -0.25, 44.31], [-1.46, 1.64, 43.67], [-4.13, 0.4, 43.52], [-1.72, -0.85, 42.66], [-3.74, 2.92, 42.65], [-2.73, 1.03, 42.4], [-6.51, 2.46, 42.23], [-3.62, 4.76, 42.23], [-5.41, -1.54, 42.09], [-7.12, -0.28, 41.9], [-3.71, -2.8, 41.91], [-4.6, -0.34, 40.89], [-6.22, -2.75, 40.89], [-3.72, 4.2, 40.18], [-1.76, -2.12, 40.18], [-4.06, 1.72, 39.27], [-1.41, 0.35, 39.25], [-5.07, 3.61, 39.0], [-4.18, -0.12, 38.83], [-1.28, 2.19, 38.83], [-7.75, 1.03, 38.69], [-4.78, -2.85, 38.5], [-6.04, -0.22, 38.51], [-2.27, -2.91, 37.49], [-8.56, -0.17, 37.49], [-1.38, 1.62, 36.78], [-4.09, 0.46, 36.79], [-1.72, -0.85, 35.87], [-3.74, 2.92, 35.85], [-2.73, 1.03, 35.6], [-6.51, 2.46, 35.44], [-3.62, 4.76, 35.43], [-5.41, -1.54, 35.29], [-7.12, -0.28, 35.1], [-3.71, -2.8, 35.11], [-4.62, -0.37, 34.02], [-6.27, -2.77, 34.13], [-3.76, 4.15, 33.39], [-1.72, -2.17, 33.42], [-4.13, 1.69, 32.26], [-1.42, 0.31, 32.57], [-5.12, 3.62, 32.17], [-4.26, -0.17, 31.95], [-1.23, 2.14, 32.09], [-7.61, 1.1, 32.04], [-4.73, -2.76, 31.89], [-6.13, -0.34, 31.68], [-2.17, -2.89, 30.85], [-8.66, 0.07, 30.75], [-1.14, 1.44, 30.06], [-4.1, 0.25, 29.74], [-2.49, 1.19, 27.62], [-4.29, 4.79, 28.31], [-3.65, 1.84, 28.92], [-4.76, -3.94, 29.28]], "largest_force_eV_per_A": 0.07}, "notes_on_the_results": {"known_limit": "An outer plane is only partly filled on TeO₂(110) (which keeps Te₂ of a plane of Te₄). Such a face's bare levels may be far from a real surface's, and so may the line-up where the crystals hardly bond. The comparison with measurements didn't count these among its partly filled polar planes. The crystals have begun to react or mix, which the values include, where atoms have lost at least half of their shortest bonds to their own crystal and are bonded to the other: 1 O of TeO₂ (from Te to Lu) and 1 Te of TeO₂ (from O to O). Where our DFT code holds a lanthanide's 4f shell in the core, it uses pslibrary's PAW files with an added f projector. That projector was set by agreement with VASP, so a repeat in VASP isn't wholly independent. Where a line on other endings gives only their values, their warnings weren't printed. Such an ending may have a field, charge in its bands, next to no gap or rearranged atoms, as about half of those in a test of junctions did.", "warnings": ["The slab of TeO₂ carries a field, by which its levels are put 0.27 eV lower at the interface than in its middle. The values are less sure for that.", "The interface has rearranged, moving an atom of O in TeO₂ by 2.6 Å. The work includes that, and another search could end elsewhere."]}, "run_times": ["structure search with the learned potential PET-MAD and D3 (168 atoms): 633 s on 16 vCPUs (AMD EPYC).", "r²SCAN+rVV10 potentials and edges of a bulk crystal in our DFT code (12 atoms): 8 s on 16 vCPUs (AMD EPYC).", "HSE06 band edges of a bulk crystal in our DFT code (12 atoms): 42 s on 16 vCPUs (AMD EPYC).", "r²SCAN+rVV10 potentials and edges of a bulk crystal in our DFT code (12 atoms): 5 s on 16 vCPUs (AMD EPYC).", "HSE06 band edges of a bulk crystal in our DFT code (12 atoms): 10 s on 16 vCPUs (AMD EPYC).", "r²SCAN+rVV10 relaxation of a slab in our DFT code, 5 runs (96 to 168 atoms): 437 to 2,899 s each on 16 vCPUs (AMD EPYC, Intel Xeon).", "r²SCAN+rVV10 single point of a slab in our DFT code, 3 runs (96 to 168 atoms): 132 to 1,357 s each on 16 vCPUs (AMD EPYC, Intel Xeon).", "r²SCAN+rVV10 relaxation of a slab in our DFT code, 2 runs (72 atoms): 48 to 57 s each on 16 vCPUs (AMD EPYC, Intel Xeon).", "r²SCAN+rVV10 single point of a slab in our DFT code, 2 runs (72 atoms): 40 to 46 s each on 16 vCPUs (AMD EPYC)."]}